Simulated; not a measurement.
{"reaction": "Hf(CH3O)(MeCp)2(CH3) + Si(O)(OSiH3)2 → Hf(OSi(CH3)(OSiH3)2)(CH3O)(MeCp)2", "site": "Si(O)(OSiH3)2 stands for a silanone, which is an Si=O. The surface is silica.", "what": "Addition across Si=O. It breaks Hf–C, and makes Hf–O and Si–C.", "abbreviations": {"MeCp": "methylcyclopentadienyl, C6H7"}, "about": "In area-selective deposition, unwanted growth often starts at a few sites or flaws of the surface that should stay bare. This is one first reaction at such a site, of a precursor, a fragment of one, an inhibitor, a co-reactant or a by-product. The second reactant is a small molecule that stands for one site of a surface, and its other groups only cap the bonds that would go on into the solid. It's free in the gas, so it lacks the solid's stiffness, crowding and neighbouring sites, and a cap that bends round and binds can set a value or a trend. Each molecule is taken as a monomer, though some dimerise, as many of Al's do. The entropies and rates are those of two free molecules, so they don't give a chance of sticking to a surface. The reaction was listed by rule, so the same pair may react faster in another way, and its molecules may never have been made. A complex may be held by a cap, and needn't be the lowest. Formulas show which atoms were joined at the start, and no multiple bonds.", "method": {"program": "PySCF 2.15.1, in Gaussian basis sets with density fitting. Elements beyond Kr have scalar-relativistic core potentials, and lighter ones no relativity.", "search": "The learned potential OrbMol-v2 searched each molecule's shapes, conformers and spins. It sought the path from random guesses with the bonds half made, and by drawing the free molecules together, and followed each saddle down on both sides. Isomers of one complex are taken to interconvert freely.", "structures": "The lowest few forms of each molecule and the lowest path's saddles were relaxed in ωB97X-D3(BJ), in def2-TZVP with def2-SVP on C and H. So were that path's intermediates, and the reactants' complex and the deepest one where the potential binds them by over 34 kJ/mol, in one whole spin. That functional also gave the harmonic vibrations (by finite differences), the dipoles, the Mayer bond orders and the Hirshfeld charges, whose free atoms are spherical, spin-restricted Hartree–Fock ones.", "energies": "Single points on those structures in def2-TZVPD, with no counterpoise correction. ωB97M-V is the main method, and each molecule has the spin that is lowest in it. Open shells are unrestricted, and so is a singlet saddle, pair's complex or molecule with a partly filled d shell, where ωB97X-D3(BJ) finds that lower. Those states were tested for stability only in that functional, from which the others start. The d⁰ molecules of Cr, Ru and Os were tested too, unless a doubt says otherwise, but are taken as open shells only where all four functionals prefer that by 8 kJ/mol or more, since exact exchange favours it. Other singlet molecules are restricted and untested. r²SCAN has no exact exchange, and usually puts barriers too low. Spin–orbit coupling is left out, but for the levels of free O, OH and halogen atoms, which are from separate first-order PBE0 runs in our DFT code.", "thermal_terms": "Ideal gases at 1 bar, of rigid rotors with unscaled harmonic vibrations, each in one conformer. The entropy of modes under about 100 cm⁻¹ is damped by Grimme's formula. All the methods share these terms.", "rates": "Transition-state theory from the free reactants over each saddle, with Eckart's tunnelling. That is in series with their meeting, as hard spheres 5 Å across, and with the products' parting, by detailed balance with such a meeting (or for a single product, with its falling apart at kT/h). They're forward rates, in the limit of high pressure, with any complex in a steady state. An error of 10 kJ/mol changes one eightfold at 300 °C. The shared entropies' error can be tenfold too, and isn't in the spread."}, "known_errors": ["Against measurements on small molecules, ωB97M-V missed three of our five marks. Its reaction enthalpies are off by 7 kJ/mol on average (8%) in 27 cases with no transition metal, which passed, and by 20 (24%) in 14 with one, which missed. Its 16 rates of abstraction are off threefold on average, which passed. Its 12 other rates are off twentyfold, and their changes between like cases by 106%, which missed. The worst are its only two of transition metals: Ti(NMe2)4 with NH3 is ten million times too slow, for no known reason, and Fe(CO)4 with H2, which changes spin, 20,000 times too fast. Its 20 activation energies are off by 7 kJ/mol (42%), which missed. In that order CCSD(T), which lacks that Ti case, is off by 6%, 16%, elevenfold, eightfold and 21%. Four more cases have no calculated rate. Nearly all the rates are of silanes and germanes, and none is of Mo, W, Ru, Rh or Ir, nor of an exchange between centres, a silylation, an addition to an oxo or a transfer of O.", "In 47 random cases with a rate, most of them small, a separate search from other random starts gave one over ten times higher in 1 (2%), by 300,000 times, and over ten times lower in 2.", "DFT refines only the potential's lowest saddle for a stage, unless that fails. ", "No site's model was checked against a measurement on a surface. So a small difference between two sites may be chance."], "molecules": {"Hf(CH3O)(MeCp)2(CH3)": {"spin": "singlet", "reacting_bonds": ["Hf–C 2.27 Å, order 1.07"], "charges_e": ["Hf +0.56"], "dipole_D": 1.67, "symmetry_number": 1}, "Si(O)(OSiH3)2": {"spin": "singlet", "dipole_D": 2.97, "symmetry_number": 2}, "Hf(OSi(CH3)(OSiH3)2)(CH3O)(MeCp)2": {"spin": "singlet", "reacting_bonds": ["Hf–O 2.00 Å, order 0.85", "Si–C 1.85 Å, order 1.23"], "charges_e": ["Hf +0.63", "Si +0.54"], "dipole_D": 2.93, "symmetry_number": 1}}, "the_parted_bond_in_the_product": "Hf–C 4.74 Å, order 0.00", "reaction_enthalpy_at_298_K_kJ_mol": {"ωB97M-V": -394.1, "PW6B95-D3(BJ)": -394.6, "PBE0-D3(BJ)": -394.6, "r²SCAN-D4": -388.1, "range": "6.5 kJ/mol, 2% of their mean size", "signs": "agree"}, "of_which_zero_point_kJ_mol": 10.2, "reaction_entropy_at_298_K_J_mol_K": -213.2, "ωB97M-V_reaction_free_energy_at_1_bar_kJ_mol": {"100 °C": -314.3, "200 °C": -292.8, "300 °C": -271.4, "400 °C": -250.1}, "paths": [{"whole_spin": "singlet", "tries": 88, "path": "The lowest found. A lower one may exist.", "stages": [{"no_barrier": "On the potential the free reactants can fall together into the product with no barrier. ωB97X-D3(BJ) single points at 19 places on that approach, from +11 to -409 kJ/mol over those molecules in their lowest spins, show none over 4 kJ/mol, though one between two of them wouldn't show, and that functional and basis tend to bind more than ωB97M-V does."}], "lowest_complexes_found": [{"what": "the reactants' complex", "enthalpy_over_the_free_reactants_at_298_K_kJ_mol": {"ωB97M-V": -101.9, "PW6B95-D3(BJ)": -106.7, "PBE0-D3(BJ)": -113.8, "r²SCAN-D4": -104.8, "range": "11.9 kJ/mol, 11% of their mean size", "signs": "agree"}, "entropy_at_298_K_J_mol_K": -213.6, "parting": ["Hf–C 2.50 Å, order 0.60"], "forming": ["Hf–O 4.47 Å, order 0.00", "Si–C 1.93 Å, order 0.87"], "charge_on_the_first_reactants_atoms_e": 0.56}]}], "rates": {"no_saddle": "The methods enter only by the reaction's free energy, so their agreement says nothing of the rate's error.", "°C": [100, 200, 300, 400], "log10_rate_constant_cm3_per_molecule_and_s": {"hard spheres": [-9.7, -9.6, -9.6, -9.5]}, "ωB97M-V_log10_chance_per_collision": [0.0, 0.0, 0.0, 0.0], "ωB97M-V_limited_at_300_°C_by": "the reactants' meeting, so this is only a ceiling, and the need to line up can make the real rate far lower"}, "run_times": ["search over shapes, conformers and spins, with the learned potential OrbMol-v2, 2 runs (36 to 48 atoms): 297 to 1,259 s each on 16 vCPUs (AMD EPYC).", "ωB97X-D3(BJ) relaxations and vibrations, and single points in four functionals, in PySCF (36 atoms): 8,254 s on 16 vCPUs (AMD EPYC).", "search over shapes, conformers and spins, with the learned potential OrbMol-v2 (12 atoms): 47 s on 4 vCPUs (AMD EPYC).", "ωB97X-D3(BJ) relaxations and vibrations, and single points in four functionals, in PySCF (12 atoms): 532 s on 8 vCPUs (AMD EPYC).", "ωB97X-D3(BJ) relaxations and vibrations, and single points in four functionals, in PySCF (48 atoms): 30,402 s on 32 vCPUs (AMD EPYC).", "search for a reaction's path, with the learned potential OrbMol-v2 (48 atoms): 4,983 s on 16 vCPUs (AMD EPYC).", "ωB97X-D3(BJ) single points along a path, in PySCF (48 atoms): 2,165 s on 32 vCPUs (Intel Xeon).", "ωB97X-D3(BJ) relaxation of a complex, its vibrations, and single points in four functionals, in PySCF (48 atoms): 30,666 s on 32 vCPUs (AMD EPYC)."]}